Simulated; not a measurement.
{"material": "Pc Ag₂ZnSiS₄(010) on F-43m AlP(111)A", "family": "junctions of semiconductors and insulators", "design": {"substrate": "AlP", "film": "Ag2ZnSiS4", "fit": 1}, "method": "One abrupt interface between two stoichiometric slabs in vacuum, at 0 K, with the film strained to the substrate. Indices are on the axes of each space group's standard setting. Each crystal was relaxed beforehand in r²SCAN+rVV10 in VASP. The learned potential PET-MAD ranked its faces and endings, and with D3 chose the arrangement, and but for magnetic metals and some other magnets set the film's thinning and inner displacements and each slab's far face, which DFT holds as they are. r²SCAN+rVV10 in our DFT code (PAW, 480 eV, dipole correction) relaxed up to 6 Å on each side of the interface, and the same atoms of each slab alone, for up to three pairs of endings. The values are those of the pair with the highest work of separation less the cost of its two cuts, which is the potential's less what the bare slabs gain in DFT. Band edges are those of the unstrained bulk crystals in HSE06, plus any spin–orbit shift from r²SCAN in VASP, lined up by the atoms' potentials in each slab's middle, and followed to the interface along any field there.", "check_against_measurements": {"summary": "The valence offsets were compared with published measurements on 103 pairs, whatever face was measured, and the conduction offsets on 40, many of them derived from measured gaps. They were 0.91 and 0.93 eV off (root mean square). Half of the valence offsets were within 0.38 eV, but 19 missed by over 1 eV, and the worst by 3.9 eV. Sorted afterwards, those with a face that is said to be made neutral by a partly filled plane, or with a warning of a field, did no better than predicting no change, and those with a gap of over 6 eV were about 1.2 eV off. The work and the dipole are unchecked. About a fifth of the library was added after this comparison: most of its magnets, ordered alloys and semimetals, every crystal of over 24 atoms, and those with Pr, Nd or a noble gas.", "properties": {"valence offset": {"bar": "missed, with a mean error in a change of 0.92 eV, against a bar of 0.35 and 1.76 for predicting no change", "least_change_taken_as_resolved": "0.95 eV"}, "conduction offset": {"bar": "missed, with a mean error in a change of 0.70 eV, against a bar of 0.35 and 1.42 for predicting no change", "least_change_taken_as_resolved": "0.95 eV"}}}, "known_limit": "Our DFT code often warns that a k-mesh, which is shifted off Γ, lacks the crystal's symmetry. For 107 bulk crystals with that warning, the HSE06 gaps were within 0.1 eV of VASP's. Its effect on the slabs is untested.", "warnings": ["Nothing tests how far the two crystals would react in time, or whether this interface could be grown. Other faces, endings or oxygen contents can give very different values."], "caution": "Some of these results are doubtful; see the notes after them.", "substrate": {"formula": "AlP", "space_group": "F-43m", "lattice_lengths_A": [5.464, 5.464, 5.464], "face": "(111)A", "cells_in_the_ending": 4, "outer_planes_before_relaxing": "Al₃, P₄ at 0.8 Å", "on_the_relaxed_bare_face": "each element's outermost atom lies at a depth of 0.0 Å for Al and 0.1 Å for P", "hse06_gap_eV": 2.27, "r2scan_rvv10_gap_without_spin_orbit_coupling_eV": 1.86, "spin_orbit_coupling_included": false, "bare_ionisation_energy_eV": 5.39, "bare_electron_affinity_eV": 3.12}, "film": {"formula": "Ag2ZnSiS4", "space_group": "Pc", "lattice_lengths_A": [6.402, 6.529, 10.095], "face": "(010)", "cells_in_the_ending": 1, "outer_planes_before_relaxing": "AgZnS₂, SiS at 1.0 Å, AgS at 1.3 Å", "on_the_relaxed_bare_face": "each element's outermost atom lies at a depth of 0.0 Å for S, 0.7 Å for Ag, 0.9 Å for Zn and 1.0 Å for Si", "note": "The lattice lengths are the unstrained crystal's, and the bare levels the strained film's.", "hse06_gap_eV": 2.98, "r2scan_rvv10_gap_without_spin_orbit_coupling_eV": 2.24, "spin_orbit_coupling_included": true, "bare_ionisation_energy_eV": 6.66, "bare_electron_affinity_eV": 3.68}, "fit": "2 cells of Ag₂ZnSiS₄(010) on 8 of AlP(111)A, with [101] along [10-1], in 103.4 Å² and 208 atoms; the film is strained by +4.5% and −1.7% in the plane and −1.2% along its normal", "values": {"valence_offset_eV": -0.44, "conduction_offset_eV": 0.28, "work_of_separation_J_per_m2": 1.33, "shortest_distance_across_A": 2.28, "interface_dipole_eV": 0.84, "alignment": "straddling (type I), with the lower conduction edge in AlP and the higher valence edge in AlP"}, "standard_errors": {}, "definitions": {"valence_offset_eV": "The film's valence edge less the substrate's.", "conduction_offset_eV": "The film's conduction edge less the substrate's.", "work_of_separation_J_per_m2": "The energy to part the interface into two relaxed slabs, with the film still strained.", "shortest_distance_across_A": "The shortest distance between an atom of the substrate and one of the film.", "interface_dipole_eV": "How far joining raises the film's levels against the substrate's, from where a common vacuum level puts them."}, "search": ["the learned potential PET-MAD, with D3's dispersion, relaxed 32 placings of 2 pairs of endings, and has a work of separation of 1.32 J/m² for this one", "AlP(111)A is made neutral by a partly filled outer plane, and ends, before relaxing and in 4 cells of its face, in Al₃, P₄ at 0.8 Å", "Ag₂ZnSiS₄ ends, before relaxing and in one cell of its face, in AgZnS₂, SiS at 1.0 Å, AgS at 1.3 Å"], "other_endings": ["in the same DFT with AlP ending in P, Al₄ at 2.4 Å, which ranks 0.82 J/m² behind: valence offset −0.41 eV, conduction offset +0.30 eV, dipole −0.32 eV and work of separation 0.71 J/m², with a bare ionisation energy of 6.56 eV for AlP and S–P nearest across (its joined cell's furthest atom, of S, moved 1.21 Å; less sure, for states deep in a bare slab's gap, a rearranged joined cell, a rearranged bare slab and the start of a reaction or of mixing)"], "bonding": "shortest distance across 2.28 Å (S–Al, the film's atom first); contacts within 1.17 times their covalent radii and 0.7 Å of both atoms' shortest: S–Al 4.8 per nm² at 2.28–2.46 Å, Zn–P 2.9 per nm² at 2.29–2.35 Å, Ag–P 3.9 per nm² at 2.40–2.80 Å, Ag–Al 1.0 per nm² at 2.73 Å", "structure": {"cell_A": [[7.727, 0.0, 0.0], [0.0, 13.383, 0.0], [0.0, 0.0, 53.76]], "symbols": "Al P P P P Al Al Al Al P P P P Al Al Al Al P P P P Al Al Al Al P P P P Al Al Al Al P P P P Al Al Al Al P P P P Al Al Al Al P P P P Al Al Al Al P P P P Al Al Al Al P P P P Al Al Al Al P P P P Al Al Al Al P P P P Al Al Al Al P P P P Al Al Al Al P P P P Al Al Al Al P P P P Al Al Al S Ag S Zn S Si Ag S S Ag Si S Zn S Ag S S Ag S Zn S Si Ag S S Ag Si S Zn S Ag S S Ag S Zn S Si Ag S S Ag Si S Zn S Ag S S Ag S Zn S Si Ag S S Ag Si S Zn S Ag S S Ag S Zn S Si Ag S S Ag Si S Zn S Ag S S Ag S Zn S Si Ag S S Ag Si S Zn S Ag S", "substrate_atoms": 112, "positions_from_the_learned_potential_A": [[5.79, 7.81, 7.04], [3.77, 2.18, 7.94], [5.79, 5.69, 7.93], [0.09, 2.18, 7.93], [1.93, 5.58, 7.77], [3.72, 6.61, 8.81], [1.93, 3.51, 8.81], [0.14, 6.61, 8.81], [5.79, 3.35, 8.46], [5.8, 3.35, 10.92], [0.01, 6.69, 11.15], [1.93, 3.35, 11.15], [3.86, 6.69, 11.15], [1.93, 1.12, 11.87], [3.86, 4.46, 11.87], [5.8, 1.12, 11.87], [7.73, 4.46, 11.87], [0.0, 4.46, 14.24], [5.8, 1.12, 14.24], [3.86, 4.46, 14.24], [1.93, 1.12, 14.24], [3.86, 2.23, 15.03], [5.8, 5.58, 15.03], [0.0, 2.23, 15.03], [1.93, 5.58, 15.03], [1.93, 5.58, 17.39], [0.0, 2.23, 17.39], [5.8, 5.58, 17.39], [3.86, 2.23, 17.39], [5.8, 3.35, 18.18], [0.0, 6.69, 18.18], [1.93, 3.35, 18.18], [3.86, 6.69, 18.18], [3.86, 6.69, 20.55], [1.93, 3.35, 20.55], [0.0, 6.69, 20.55], [5.8, 3.35, 20.55], [0.0, 4.46, 21.34], [5.8, 1.12, 21.34], [3.86, 4.46, 21.34], [1.93, 1.12, 21.34], [1.92, 1.11, 23.69], [3.86, 4.45, 23.72], [5.81, 1.12, 23.7], [0.01, 4.46, 23.7], [1.93, 5.59, 24.48], [0.0, 2.23, 24.53], [5.8, 5.57, 24.47], [3.86, 2.2, 24.45], [3.84, 2.18, 26.82], [5.78, 5.57, 26.86], [0.01, 2.27, 26.88], [1.99, 5.6, 26.88], [1.93, 3.35, 27.52], [0.0, 6.69, 27.28], [5.8, 3.32, 27.45], [1.93, 1.12, 7.04], [7.63, 8.87, 7.94], [1.93, 12.38, 7.93], [3.95, 8.87, 7.93], [5.79, 12.27, 7.77], [7.58, 13.3, 8.81], [5.79, 10.21, 8.81], [4.01, 13.3, 8.81], [1.93, 10.04, 8.46], [1.93, 10.04, 10.92], [3.87, 13.38, 11.15], [5.8, 10.04, 11.15], [7.72, 13.38, 11.15], [5.8, 7.81, 11.87], [0.0, 11.15, 11.87], [1.93, 7.81, 11.87], [3.86, 11.15, 11.87], [3.86, 11.15, 14.24], [1.93, 7.81, 14.24], [0.0, 11.15, 14.24], [5.8, 7.81, 14.24], [0.0, 8.92, 15.03], [1.93, 12.27, 15.03], [3.86, 8.92, 15.03], [5.8, 12.27, 15.03], [5.8, 12.27, 17.39], [3.86, 8.92, 17.39], [1.93, 12.27, 17.39], [0.0, 8.92, 17.39], [1.93, 10.04, 18.18], [3.86, 13.38, 18.18], [5.8, 10.04, 18.18], [0.0, 13.38, 18.18], [0.0, 0.0, 20.55], [5.8, 10.04, 20.55], [3.86, 13.38, 20.55], [1.93, 10.04, 20.55], [3.86, 11.15, 21.34], [1.93, 7.81, 21.34], [0.0, 11.15, 21.34], [5.8, 7.81, 21.34], [5.8, 7.8, 23.69], [7.71, 11.17, 23.7], [1.92, 7.81, 23.69], [3.86, 11.15, 23.69], [5.77, 12.28, 24.52], [3.87, 8.92, 24.45], [1.93, 12.26, 24.49], [7.72, 8.95, 24.46], [7.72, 8.97, 26.87], [1.89, 12.25, 26.82], [3.87, 8.84, 26.79], [5.75, 12.27, 26.86], [5.7, 10.07, 27.49], [3.8, 13.27, 27.52], [2.03, 10.06, 27.46], [5.99, 0.4, 46.72], [5.86, 11.46, 46.01], [1.76, 0.05, 46.53], [1.8, 11.29, 45.81], [0.07, 3.12, 45.91], [7.72, 0.93, 45.69], [3.88, 0.99, 45.4], [3.77, 3.59, 45.23], [0.02, 0.29, 43.61], [7.69, 4.4, 43.6], [3.94, 4.28, 43.21], [4.03, 13.11, 43.11], [5.89, 0.96, 42.42], [5.66, 3.34, 42.38], [2.06, 1.15, 42.35], [2.12, 3.66, 42.25], [6.01, 0.31, 40.17], [5.87, 11.17, 40.06], [1.76, 0.01, 40.03], [1.98, 11.02, 40.01], [0.14, 3.09, 39.26], [0.06, 0.95, 39.16], [3.84, 1.04, 38.94], [3.83, 3.6, 38.82], [7.7, 0.26, 37.15], [7.69, 4.39, 37.03], [3.92, 4.3, 36.8], [4.01, 13.13, 36.71], [5.84, 0.99, 35.96], [5.62, 3.36, 35.93], [2.01, 1.13, 35.9], [2.14, 3.65, 35.8], [6.02, 0.33, 33.66], [6.09, 11.22, 33.71], [1.81, 0.01, 33.55], [2.01, 11.01, 33.59], [0.18, 3.09, 32.92], [0.11, 0.97, 32.71], [3.84, 1.16, 32.55], [3.92, 3.71, 32.53], [0.03, 0.34, 30.66], [7.72, 4.55, 30.77], [3.79, 4.23, 30.47], [3.71, 13.1, 29.97], [5.64, 0.91, 30.22], [5.63, 3.22, 29.78], [7.69, 0.01, 27.75], [2.05, 3.24, 29.79], [5.99, 7.09, 46.72], [5.86, 4.76, 46.01], [1.76, 6.74, 46.53], [1.8, 4.6, 45.81], [0.07, 9.81, 45.91], [7.72, 7.62, 45.69], [3.88, 7.68, 45.4], [3.77, 10.28, 45.23], [0.02, 6.99, 43.61], [7.69, 11.09, 43.6], [3.94, 10.98, 43.21], [4.03, 6.42, 43.11], [5.89, 7.65, 42.42], [5.66, 10.03, 42.38], [2.06, 7.84, 42.35], [2.12, 10.35, 42.25], [6.01, 7.0, 40.17], [5.87, 4.48, 40.06], [1.76, 6.7, 40.03], [1.98, 4.33, 40.01], [0.14, 9.78, 39.26], [0.06, 7.65, 39.16], [3.84, 7.73, 38.94], [3.83, 10.3, 38.82], [7.7, 6.95, 37.15], [7.69, 11.08, 37.03], [3.92, 10.99, 36.8], [4.01, 6.44, 36.71], [5.84, 7.68, 35.96], [5.62, 10.05, 35.93], [2.01, 7.82, 35.9], [2.14, 10.34, 35.8], [6.01, 7.08, 33.7], [6.01, 4.6, 33.71], [1.82, 6.76, 33.49], [2.0, 4.41, 33.62], [0.21, 9.78, 32.8], [0.06, 7.64, 32.63], [3.9, 7.83, 32.34], [3.95, 10.47, 32.49], [7.33, 7.0, 30.65], [7.69, 11.24, 30.63], [3.88, 10.91, 30.42], [4.08, 6.3, 30.1], [3.92, 6.69, 27.64], [5.64, 9.97, 29.77], [1.76, 6.98, 29.58], [2.08, 9.99, 29.74]], "relaxed_positions_A": [[5.79, 7.81, 7.04], [3.77, 2.18, 7.94], [5.79, 5.69, 7.93], [0.09, 2.18, 7.93], [1.93, 5.58, 7.77], [3.72, 6.61, 8.81], [1.93, 3.51, 8.81], [0.14, 6.61, 8.81], [5.79, 3.35, 8.46], [5.8, 3.35, 10.92], [0.01, 6.69, 11.15], [1.93, 3.35, 11.15], [3.86, 6.69, 11.15], [1.93, 1.12, 11.87], [3.86, 4.46, 11.87], [5.8, 1.12, 11.87], [7.73, 4.46, 11.87], [0.0, 4.46, 14.24], [5.8, 1.12, 14.24], [3.86, 4.46, 14.24], [1.93, 1.12, 14.24], [3.86, 2.23, 15.03], [5.8, 5.58, 15.03], [0.0, 2.23, 15.03], [1.93, 5.58, 15.03], [1.93, 5.58, 17.39], [0.0, 2.23, 17.39], [5.8, 5.58, 17.39], [3.86, 2.23, 17.39], [5.8, 3.35, 18.18], [0.0, 6.69, 18.18], [1.93, 3.35, 18.18], [3.86, 6.69, 18.18], [3.86, 6.69, 20.55], [1.93, 3.35, 20.55], [0.0, 6.69, 20.55], [5.8, 3.35, 20.55], [0.0, 4.46, 21.34], [5.8, 1.12, 21.34], [3.86, 4.46, 21.34], [1.93, 1.12, 21.34], [1.91, 1.11, 23.7], [3.86, 4.46, 23.73], [5.81, 1.13, 23.71], [0.01, 4.46, 23.71], [1.93, 5.61, 24.49], [0.01, 2.24, 24.55], [5.8, 5.58, 24.49], [3.85, 2.2, 24.47], [3.85, 2.18, 26.83], [5.76, 5.59, 26.87], [0.02, 2.3, 26.9], [1.98, 5.61, 26.91], [1.95, 3.36, 27.55], [-0.02, 6.71, 27.31], [5.79, 3.35, 27.47], [1.93, 1.12, 7.04], [7.63, 8.87, 7.94], [1.93, 12.38, 7.93], [3.95, 8.87, 7.93], [5.79, 12.27, 7.77], [7.58, 13.3, 8.81], [5.79, 10.21, 8.81], [4.01, 13.3, 8.81], [1.93, 10.04, 8.46], [1.93, 10.04, 10.92], [3.87, 13.38, 11.15], [5.8, 10.04, 11.15], [7.72, 13.38, 11.15], [5.8, 7.81, 11.87], [0.0, 11.15, 11.87], [1.93, 7.81, 11.87], [3.86, 11.15, 11.87], [3.86, 11.15, 14.24], [1.93, 7.81, 14.24], [0.0, 11.15, 14.24], [5.8, 7.81, 14.24], [0.0, 8.92, 15.03], [1.93, 12.27, 15.03], [3.86, 8.92, 15.03], [5.8, 12.27, 15.03], [5.8, 12.27, 17.39], [3.86, 8.92, 17.39], [1.93, 12.27, 17.39], [0.0, 8.92, 17.39], [1.93, 10.04, 18.18], [3.86, 13.38, 18.18], [5.8, 10.04, 18.18], [0.0, 13.38, 18.18], [0.0, 0.0, 20.55], [5.8, 10.04, 20.55], [3.86, 13.38, 20.55], [1.93, 10.04, 20.55], [3.86, 11.15, 21.34], [1.93, 7.81, 21.34], [0.0, 11.15, 21.34], [5.8, 7.81, 21.34], [5.8, 7.81, 23.7], [7.7, 11.18, 23.71], [1.92, 7.83, 23.7], [3.86, 11.17, 23.7], [5.78, 12.29, 24.54], [3.86, 8.93, 24.47], [1.92, 12.27, 24.52], [7.71, 8.96, 24.47], [7.71, 8.98, 26.87], [1.79, 12.29, 26.85], [3.85, 8.86, 26.8], [5.68, 12.26, 26.9], [5.69, 10.05, 27.52], [3.72, 13.28, 27.54], [2.0, 10.09, 27.49], [6.01, 0.41, 46.76], [5.89, 11.46, 46.05], [1.78, 0.06, 46.57], [1.83, 11.3, 45.85], [0.09, 3.13, 45.94], [7.74, 0.94, 45.72], [3.9, 0.99, 45.43], [3.79, 3.6, 45.27], [0.04, 0.3, 43.64], [7.72, 4.41, 43.63], [3.96, 4.29, 43.25], [4.05, 13.12, 43.14], [5.91, 0.97, 42.45], [5.68, 3.35, 42.41], [2.08, 1.16, 42.39], [2.14, 3.67, 42.29], [6.03, 0.32, 40.2], [5.89, 11.18, 40.09], [1.78, 0.02, 40.07], [2.0, 11.03, 40.05], [0.17, 3.1, 39.3], [0.08, 0.96, 39.2], [3.86, 1.05, 38.97], [3.85, 3.61, 38.86], [7.72, 0.27, 37.18], [7.72, 4.4, 37.07], [3.94, 4.31, 36.84], [4.03, 13.14, 36.74], [5.86, 1.0, 35.99], [5.64, 3.37, 35.96], [2.03, 1.14, 35.94], [2.16, 3.66, 35.84], [6.03, 0.33, 33.72], [6.07, 11.22, 33.71], [1.82, 0.03, 33.61], [2.01, 11.03, 33.61], [0.19, 3.1, 32.94], [0.11, 0.97, 32.75], [3.85, 1.13, 32.59], [3.94, 3.67, 32.56], [0.13, 0.3, 30.71], [7.74, 4.52, 30.74], [3.83, 4.2, 30.5], [3.79, 13.1, 30.0], [5.84, 0.79, 29.83], [5.66, 3.2, 29.78], [7.57, 0.05, 27.8], [2.08, 3.22, 29.82], [6.01, 7.1, 46.76], [5.89, 4.77, 46.05], [1.78, 6.75, 46.57], [1.83, 4.61, 45.85], [0.09, 9.82, 45.94], [7.74, 7.63, 45.72], [3.9, 7.69, 45.43], [3.79, 10.29, 45.27], [0.04, 7.0, 43.64], [7.72, 11.1, 43.63], [3.96, 10.99, 43.25], [4.05, 6.43, 43.14], [5.91, 7.66, 42.45], [5.68, 10.04, 42.41], [2.08, 7.85, 42.39], [2.14, 10.36, 42.29], [6.03, 7.01, 40.2], [5.89, 4.49, 40.09], [1.78, 6.71, 40.07], [2.0, 4.34, 40.05], [0.17, 9.79, 39.3], [0.08, 7.66, 39.2], [3.86, 7.74, 38.97], [3.85, 10.3, 38.86], [7.72, 6.96, 37.18], [7.72, 11.09, 37.07], [3.94, 11.0, 36.84], [4.03, 6.45, 36.74], [5.86, 7.69, 35.99], [5.64, 10.06, 35.96], [2.03, 7.83, 35.94], [2.16, 10.35, 35.84], [6.04, 7.06, 33.74], [6.02, 4.6, 33.72], [1.86, 6.77, 33.53], [2.02, 4.41, 33.62], [0.22, 9.78, 32.84], [0.1, 7.64, 32.68], [3.94, 7.83, 32.37], [3.94, 10.45, 32.5], [7.37, 7.0, 30.69], [7.69, 11.2, 30.62], [3.89, 10.92, 30.43], [4.06, 6.28, 30.15], [3.92, 6.72, 27.64], [5.65, 9.93, 29.8], [1.69, 6.77, 29.44], [2.1, 9.98, 29.77]], "largest_force_eV_per_A": 0.05}, "notes_on_the_results": {"warnings": ["AlP's bare levels, and so the dipole, are those of its partly filled plane, and may be far from a real surface's. So may the line-up, where the crystals hardly bond.", "The joined cell has rearranged, moving an atom of Ag in Ag₂ZnSiS₄ by 3.0 Å, and another search could end elsewhere.", "The crystals have begun to react or mix, and the values include that. These atoms have lost at least half of their shortest bonds to their own crystal, and are bonded to the other: 1 Ag of Ag₂ZnSiS₄ (from S to P), 1 Zn of Ag₂ZnSiS₄ (from S to P) and 1 S of Ag₂ZnSiS₄ (from Zn to Al)."]}, "run_times": ["structure search with the learned potential PET-MAD and D3 (208 atoms): 517 s on 16 vCPUs (AMD EPYC).", "r²SCAN+rVV10 potentials and edges of a bulk crystal in our DFT code, 2 runs (2 to 16 atoms): 12 to 14 s each on 16 vCPUs (AMD EPYC).", "HSE06 band edges of a bulk crystal in our DFT code, 2 runs (2 to 16 atoms): 4 to 9 s each on 16 vCPUs (AMD EPYC).", "r²SCAN+rVV10 relaxation of a slab in our DFT code, 5 runs (96 to 208 atoms): 100 to 799 s each on 16 vCPUs (AMD EPYC, Intel Xeon).", "r²SCAN+rVV10 single point of a slab in our DFT code, 5 runs (96 to 208 atoms): 40 to 603 s each on 16 vCPUs (AMD EPYC, Intel Xeon)."]}